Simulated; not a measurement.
{"series": "Local modes of v_S–H_i(-1) across hosts", "what_changes": "the host", "about": "These values are gathered from the members' own records, and the series may have further members that aren't given here. A pair of members is compared in the methods that have both. The methods disagree on it if two put it in opposite orders, each by more than any stated margin, and it's otherwise too close to tell if one is within that margin. Signs are counted likewise. A percentage is null where the mean size is within the margin. Agreement between methods doesn't show that they're right.", "quantities": [{"quantity": "the harmonic wavenumber of the highest local vibrational mode of the defect's light atoms and their neighbours, in cm⁻¹", "methods_and_checks": ["Plane-wave PAW DFT in VASP, by finite displacements, in cells of 64 to 224 sites. Each method relaxes the defect itself, on one fixed lattice. A mode counts as local only outside the host's phonon bands, so a defect with none may still vibrate faster than one whose mode lies in a gap between them. Another method's value is for the mode that is highest in r²SCAN, though it may not be that method's own highest. It's r²SCAN's value times their ratio, which may be from a smaller cell or fewer k-points. A small v is a vacancy. For modes of H, r²SCAN passed a check against 43 measured lines, mostly stretches, in Si, Ge, III–V and II–VI compounds and oxides. Taking the anharmonic fundamental where one is given, it was 3.3% off on average and 12% at worst, and its changes between defects in one host were 15% off, with the right sign in all 61 that were over 3%. Ten of those stretches have only a harmonic value, which was 5% too high on average. With the same anharmonic shifts, HSE06 was about 4% off (mostly too high), PBEsol 6% (mostly too low) and RPBE 3%."], "members": [{"member": "bulk 2H-MoS₂", "note": "In r²SCAN it lies 135% above the host's phonon bands. The light atom with the largest share is H (99%), which is nearest to Mo at 2.04 Å and Mo at 2.04 Å.", "r²SCAN": 1119.0, "HSE06": 1125.0, "PBEsol": 1082.0, "RPBE": 1090.0}, {"member": "bulk 2H-WS₂", "note": "In r²SCAN it lies 164% above the host's phonon bands. The light atom with the largest share is H (100%), which is nearest to W at 2.03 Å and W at 2.03 Å. Its spin is undecided.", "r²SCAN": 1188.0, "HSE06": 1198.0, "PBEsol": 1147.0, "RPBE": 1158.0}, {"member": "zinc-blende ZnS", "note": "In r²SCAN it lies 331% above the host's phonon bands. The light atom with the largest share is H (99%), which is nearest to Zn at 1.70 Å and Zn at 1.70 Å.", "r²SCAN": 1513.0, "HSE06": 1530.0, "PBEsol": 1448.0, "RPBE": 1665.0}], "agreement": {"margin": 10.0, "all methods": {"on_each_member's_sign": {"agree": 3, "disagree": 0}, "on_each_pair's_order": {"agree": 3, "disagree": 0}}, "HSE06 against r²SCAN": {"on_each_member's_sign": {"agree": 3, "disagree": 0}, "on_each_pair's_order": {"agree": 3, "disagree": 0}, "mean_difference": 11.0, "mean_absolute_difference_as_percent_of_the_mean_size": 0.9, "mean_absolute_difference_in_changes_between_members_as_percent_of_their_mean_size": 2.8}, "PBEsol against r²SCAN": {"on_each_member's_sign": {"agree": 3, "disagree": 0}, "on_each_pair's_order": {"agree": 3, "disagree": 0}, "mean_difference": -47.7, "mean_absolute_difference_as_percent_of_the_mean_size": 3.7, "mean_absolute_difference_in_changes_between_members_as_percent_of_their_mean_size": 7.1}, "RPBE against r²SCAN": {"on_each_member's_sign": {"agree": 3, "disagree": 0}, "on_each_pair's_order": {"agree": 3, "disagree": 0}, "mean_difference": 31.0, "mean_absolute_difference_as_percent_of_the_mean_size": 5.5, "mean_absolute_difference_in_changes_between_members_as_percent_of_their_mean_size": 46.2}}}]}